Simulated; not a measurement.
{"formula": "YCu2Ga5", "space_group": "Immm", "property": "orbital make-up of the electronic states", "method": {"name": "r²SCAN, with Löwdin's projections of the states", "program": "our DFT code", "known_error": "In our tests on 61 crystals, our DFT code and VASP agreed within 0.05 eV on a centre and 1 point on a share nine times in ten, but another choice of orbitals often changes a share by 10 to 60% of itself, and typically moves a centre by 0.1 eV, or by 0.3 for an early metal's d and 0.7 for a metal's p."}, "notes": ["Our DFT code projects the states on free atoms' orbitals, made orthogonal by Löwdin's method, and our own script averages over energy, so counts and shares are approximate.", "A shell's centre is the mean energy of the middle 80% of its filled states, over all its element's atoms, and its marks are the means around their 10% and 90% points. Its count includes its share of the bonds, so a formally empty shell has one too.", "Energies are from the Fermi level, and states are counted down to −12 eV, or −17 for Y 4d, Ga 4s and Ga 4p. A shell may have gaps between its marks, so its centre is a mean and needn't be a level. Weight in a distant band can pull a mark far out, and the centre too.", "Densities of states are of both spins, and are converged to about 5%, except beside narrow peaks and in dips. Those at the Fermi level are averaged over about 0.1 eV, so beside a steep edge they take in its tail.", "The rest of the states lies in shells that aren't named, such as most elements' outer s, or in no orbital, as between the atoms. Most metals' empty p shells aren't projected on, so their neighbours' counts and shares take in part of that weight.", "The d shell of Y is wide enough to take in part of the neighbours' states, so its weight in the filled states and at the Fermi level can be too high."], "values": {"filled_shells": {"Y 4d": {"electrons_per_atom": 2.1, "centre_eV": -2.79, "lower_mark_eV": -7.1, "upper_mark_eV": -0.5}, "Cu 3d": {"electrons_per_atom": 9.7, "centre_eV": -4.17, "lower_mark_eV": -5.1, "upper_mark_eV": -3.1}, "Ga 4s": {"electrons_per_atom": 1.1, "centre_eV": -6.89, "lower_mark_eV": -10.9, "upper_mark_eV": -2.0}, "Ga 4p": {"electrons_per_atom": 2.3, "centre_eV": -4.27, "lower_mark_eV": -9.2, "upper_mark_eV": -1.1}}, "states_at_the_fermi_level_per_eV_per_atom": 0.24, "mean_states_per_eV_per_atom_in_ranges_from_the_fermi_level": {"−1.5 to 0 eV": 0.27, "−0.3 to 0 eV": 0.25, "0 to 0.3 eV": 0.22, "0 to 1.5 eV": 0.38}, "shares_at_the_fermi_level_percent": {"Ga 4p": 46, "Y 4d": 20, "Ga 4s": 18, "Cu 3d": 7, "the rest": 9}, "states_at_the_fermi_level_per_eV_per_atom_of_its_element": {"Y 4d": 0.4, "Cu 3d": 0.07, "Ga 4s": 0.068, "Ga 4p": 0.18}}, "structure": {"cell": {"a": 3.931, "b": 7.014, "c": 9.65}, "sites": [["Y", "2a", 0, 0, 0], ["Cu", "4j", 0.5, 0, 0.249], ["Ga", "2d", 0.5, 0, 0.5], ["Ga", "8l", 0, 0.191, 0.3532]], "relaxed_in": "r²SCAN", "starting_structure": "a guess, made by putting other elements into a known structure and scaling its cell"}, "ground_state": {"method": "r²SCAN", "program": "our DFT code", "energy_above_hull_meV_per_atom": 73, "magnetic_order": "none"}, "notes_on_the_results": {"notes": ["Within 1.5 eV of the Fermi level the density of states, per eV and atom and averaged over about 0.1 eV, is highest (0.56) at the upper end of that range. Within 1.5 eV of the Fermi level it is lowest (0.22) at +0.20 eV."]}, "run_times": {"this_property": ["Our DFT code, r²SCAN single point with density of states (8 atoms, 10×10×10 k-mesh, 19×19×19 k-mesh for the density of states): 55 s on 16 vCPUs (AMD EPYC)."]}}